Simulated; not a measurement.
{"property": "segregation of a dopant, solute or vacancy to a planar fault", "host": "InP", "host_structure": "zinc-blende", "fault": "coherent twin boundary on (1 1 1)", "guest": "Ge on a site of In, at a charge of +1", "series": ["Guests on sites of In at the coherent twin boundary on (1 1 1) in zinc-blende InP"], "definition": "A segregation energy is that of the cell with the guest at a site, less that with it at the reference, 8.2 Å from the fault's middle. A negative one means that the fault binds the guest. The twin is a rotated one, which keeps the crystal's polarity. The cell has a uniform background of opposite charge, and no free carriers. The record is for this charge alone, which needn't be the stable one. The fault is polar: in r²SCAN an electron's potential energy steps by +0.015 eV across it, as the height rises towards the cation face. So a positive guest lies 0.015 eV higher anywhere below the fault, until free carriers screen the step. Its energies are shifted to count from the crystal on the other side, with the repeated cell's own field taken out. Every method takes r²SCAN's step, so they agree more than they otherwise would. ", "method": "r²SCAN in VASP 6.6.1, with plane waves and PAW, in a fixed periodic cell of 240 sites, in which the faults lie 17 Å apart and the guest 14.6 Å from its images. The learned potential PET-MAD, which knows no charge, relaxed 20 starts, with the guest or its neighbours pushed off each site. r²SCAN relaxed every atom, from each ideal site, shaken and without symmetry. It took the PAW files P, In and Ge_d, and our own optimiser moved the atoms. Any Bader charges are critic2's, on VASP's grid, and any moments are within the PAW spheres. The plane waves had a cutoff of 390 eV, with Gaussian smearing of 0.01 eV, and energies are taken to zero width. The k-mesh was 2×2×1, shifted off Γ. Each final structure was run with and without spin, unless it had closed shells and a gap of over 0.4 eV, and the lower state kept. HSE06 and PBEsol repeated the main sites as single points on r²SCAN's structures, at 390 and 390 eV. The structures were scaled by 0.998 for PBEsol, which brings the pure host to that functional's own volume. HSE06 began from r²SCAN's spin, at the one k-point (¼, ¼, ¼) and with a coarser grid for the orbitals, and its energies add r²SCAN's change from those to its own mesh and grid. There is no spin–orbit coupling, and no vibration or temperature. Neighbours are listed out to 3.14 Å, or to 1.22 times the nearest one's distance if that is more. The clean fault's and the perfect crystal's values are from smaller cells, with their own meshes and cutoffs. VASP's warning BRMIX is harmless where it comes from starting a charged cell with neutral atoms' densities.", "known_errors": "No segregation energy has been checked against a measurement. Wider or longer cells moved ten guests' energies by 0.003 eV (3%) on average, and at most by 0.019. A search with about three times the starts, and harder shakes, changed one of 32 cases drawn at random by over 0.01 eV: an interstitial H, by 0.08. None of those guests had a lone pair. Any checks and tests that are quoted were made in another program, our DFT code, on like cells. On 33 cases in semiconductors, the two programs' segregation energies differed on average by 0.005 eV (2%) in r²SCAN and 0.004 (2%) in HSE06, and at most by 0.04 of 1.5 eV.", "segregation_energy_on_the_site_nearest_the_fault's_middle_eV": {"r2SCAN": 0.03, "HSE06": 0.028, "PBEsol": 0.026}, "agreement": "The methods agree on the sign. They span 0.004, or 14% of their mean size.", "lowest_site_near_the_fault": {"height_ang": 2.15, "segregation_energy_eV": {"r2SCAN": -0.004, "HSE06": -0.004, "PBEsol": -0.005}}, "sites": [{"height_ang": -1.29, "segregation_energy_eV": {"r2SCAN": 0.03, "HSE06": 0.028, "PBEsol": 0.026}, "r2SCAN": {"without_the_guest": {"stacking": "hexagonal", "neighbours_ang": "3 P at 2.576, 1 P at 2.582"}, "neighbours_ang": "3 P at 2.385, 1 P at 2.393", "move_off_the_site_ang": 0.01, "bader_charge_e": 0.7, "gap_on_a_mesh_that_misses_the_band_edges_eV": 1.4}}, {"height_ang": 2.15, "segregation_energy_eV": {"r2SCAN": -0.004, "HSE06": -0.004, "PBEsol": -0.005}, "r2SCAN": {"without_the_guest": {"stacking": "cubic", "neighbours_ang": "4 P at 2.574"}, "neighbours_ang": "3 P at 2.382, 1 P at 2.384", "move_off_the_site_ang": 0.01, "bader_charge_e": 0.7, "gap_on_a_mesh_that_misses_the_band_edges_eV": 1.4}}, {"height_ang": -4.73, "segregation_energy_eV": {"r2SCAN": 0.018}, "r2SCAN": {"without_the_guest": {"stacking": "cubic", "neighbours_ang": "4 P at 2.575"}, "neighbours_ang": "1 P at 2.382, 3 P at 2.388", "move_off_the_site_ang": 0.01, "bader_charge_e": 0.7, "gap_on_a_mesh_that_misses_the_band_edges_eV": 1.4}}, {"height_ang": 5.58, "segregation_energy_eV": {"r2SCAN": -0.001}, "r2SCAN": {"without_the_guest": {"stacking": "cubic", "neighbours_ang": "4 P at 2.575"}, "neighbours_ang": "3 P at 2.385, 1 P at 2.387", "move_off_the_site_ang": 0.0, "bader_charge_e": 0.7, "gap_on_a_mesh_that_misses_the_band_edges_eV": 1.41}}, {"height_ang": -8.16, "role": "the reference", "stands_at_eV": 0.015, "r2SCAN": {"without_the_guest": {"stacking": "cubic", "neighbours_ang": "4 P at 2.575"}, "neighbours_ang": "1 P at 2.382, 3 P at 2.387", "move_off_the_site_ang": 0.0, "bader_charge_e": 0.7, "gap_on_a_mesh_that_misses_the_band_edges_eV": 1.41}}], "clean_fault_r2SCAN": {"energy_mJ_per_m2": 8.3, "expansion_along_the_normal_ang": 0.007, "volume_for_each_site_ang3": 26.29}, "perfect_crystal_r2SCAN": {"space_group": "F-43m (216)", "unstrained_cell_to_which_the_indices_refer": {"a_ang": 5.946, "b_ang": 5.946, "c_ang": 5.946, "alpha": 90.0, "beta": 90.0, "gamma": 90.0}, "bulk_modulus_at_fixed_shape_and_sites_GPa": 70, "unstrained_gap_on_its_own_denser_mesh_eV": 0.94}, "structures_r2SCAN": {"about": "The atoms are those nearest the guest, in Å from it, with z along the fault's normal.", "cell_ang": [[12.614, -7.283, 0.0], [0.0, 14.566, 0.0], [0.0, 0.0, 34.347]], "at_a_height_of_-1.29_ang": ["Ge 0.000 0.000 0.000", "P 1.948 1.124 -0.795", "P -1.948 1.124 -0.794", "P 0.000 -2.250 -0.794", "P 0.001 -0.001 2.393", "In -2.060 1.188 -3.422", "In 0.000 -2.381 -3.422", "In 2.063 1.189 -3.423", "In -4.171 -0.036 0.025", "In 2.057 3.630 0.024", "In -2.055 3.630 0.025", "In 4.173 -0.035 0.024", "In -2.116 -3.596 0.024", "In 2.117 -3.597 0.024", "In -2.105 1.214 3.396", "In 2.105 1.214 3.397", "In 0.000 -2.432 3.396"], "at_the_reference": ["Ge 0.000 0.000 0.000", "P -0.002 0.000 2.382", "P 1.948 1.126 -0.796", "P -0.001 -2.250 -0.796", "P -1.950 1.126 -0.795", "In 2.105 -1.216 3.385", "In -0.002 2.432 3.385", "In 0.000 -2.378 -3.424", "In 2.060 1.191 -3.424", "In -2.108 -1.217 3.385", "In -2.061 1.191 -3.424", "In 4.172 -0.028 0.017", "In -2.113 -3.599 0.016", "In 2.111 -3.599 0.017", "In 2.060 3.630 0.016", "In -4.175 -0.028 0.017", "In -2.063 3.630 0.016"]}, "run_times": ["r²SCAN relaxation of the perfect crystal, in VASP (2 atoms): 128 s on 16 vCPUs (AMD EPYC).", "r²SCAN relaxation of a fault, with single points of it and of the perfect crystal, in VASP, 2 runs (20 to 40 atoms): 197 to 671 s each on 32 vCPUs (AMD EPYC).", "a search of a guest's sites and forms on the learned potential PET-MAD (240 atoms): 144 s on 16 vCPUs (AMD EPYC).", "r²SCAN runs of the wide cell without a guest, in VASP, 2 runs (240 atoms): 1,291 to 3,933 s each on 32 vCPUs (AMD EPYC).", "r²SCAN relaxation and single point of a guest at one site, in VASP, 5 runs (240 atoms): 3,213 to 4,237 s each on 32 vCPUs (AMD EPYC).", "HSE06 single points on r²SCAN's structures, in VASP, 3 runs (240 atoms): 5,775 to 7,680 s each on 32 vCPUs (AMD EPYC).", "PBEsol search for the perfect crystal's volume, in VASP (2 atoms): 20 s on 16 vCPUs (AMD EPYC).", "PBEsol single points on r²SCAN's structures, in VASP, 3 runs (240 atoms): 478 to 648 s each on 32 vCPUs (AMD EPYC)."]}